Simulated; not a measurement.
{"series": "Mn clusters on bare β-Mo₂N(001)", "what_changes": "the number of atoms", "about": "These values are gathered from the members' own records, and the series may have further members that aren't given here. A pair of members is compared in the methods that have both. The methods disagree on it if two put it in opposite orders, each by more than any stated margin, and it's otherwise too close to tell if one is within that margin. Signs are counted likewise. A percentage is null where the mean size is within the margin. Agreement between methods doesn't show that they're right.", "quantities": [{"quantity": "binding of the last atom, against a lone adatom, in eV", "methods_and_checks": ["Slab DFT in our DFT code, on the lowest flat and heaped clusters that a search with learned potentials and DFT found. Each semilocal method relaxed those, and any hybrid's or VASP's values are single points. A positive binding is a gain. One that breaks or much stretches a bond of the slab counts as reacted, and is used only where no other was found, or where most clusters react. A cluster is heaped if an atom sits on top of others, or stands over 1.2 Å above one and clearly further from the slab, so an upright one counts. Any other is called flat, and can be tilted, puckered or even three-dimensional. Either may be a saddle. This method missed our own marks against measurements. In r²SCAN+rVV10, dimers' binding on metals had a median error of 47% (0.09 eV; always guessing the measured median gives 34%), too strong in 6 of 14, with the right sign in 10 of 11 changes over 0.1 eV. Lone atoms' binding, nearly all on metals, had a median error of 26% (0.53 eV; always guessing the measured median gives 15%), too strong in 21 of 26, with the right sign in 48 of 62 changes over 0.1 eV. Whether the flat cluster of six is the lower gave the observed wetting in 50 of 59 pairs, and wrongly said 'wets' in 9 and 'does not wet' in 0, while guessing that metals alone are wetted gets 50. No nitride, silica or passivated face was among these. The search can miss a form's lowest cluster, and the slab, its mesh or a sheet's cell can be too small. A search of twice the effort from another seed, on 25 random pairs whose surface mostly stays intact, ended over 0.1 eV lower for 8 of 129 structures and as much higher for 1 (by at most 1.2 eV, or 11% of that one's binding against free atoms). It found 6 forms that the first hadn't, and missed 3. With a denser mesh (and a metal one layer thicker) or a wider sheet, the binding per atom of 12 clusters of four against free atoms moved by at most 0.09 eV (2%). Heaped less flat moved by at most 0.11 eV (10% of its mean size), but for one case whose new search missed the lowest heap, by 2.0 eV."], "members": [{"member": "2 atoms", "note": "Its own record lists doubts.", "PBEsol": 0.08, "r²SCAN+rVV10": 0.32, "RPBE": 0.18}, {"member": "3 atoms", "note": "A reacted structure lies 0.7 eV lower in PBEsol. Its own record lists doubts.", "PBEsol": 0.64, "r²SCAN+rVV10": 0.52, "RPBE": 0.55}, {"member": "4 atoms", "note": "Its own record lists doubts.", "PBEsol": 0.76, "r²SCAN+rVV10": 0.84, "RPBE": 0.54}, {"member": "5 atoms", "note": "A reacted structure lies 0.4 eV lower in PBEsol. Its own record lists doubts.", "PBEsol": 0.44, "r²SCAN+rVV10": 0.54, "RPBE": 0.75}, {"member": "6 atoms", "note": "A reacted structure lies 0.5 eV lower in PBEsol. Its own record lists doubts.", "PBEsol": 0.57, "r²SCAN+rVV10": 0.66, "RPBE": 0.4}], "agreement": {"margin": 0.05, "all methods": {"on_each_member's_sign": {"agree": 5, "disagree": 0}, "on_each_pair's_order": {"agree": 5, "disagree": 4, "too_close_to_tell": 1}}, "r²SCAN+rVV10 against PBEsol": {"on_each_member's_sign": {"agree": 5, "disagree": 0}, "on_each_pair's_order": {"agree": 8, "disagree": 1, "too_close_to_tell": 1}, "mean_difference": 0.078, "mean_absolute_difference_as_percent_of_the_mean_size": 25.3, "mean_absolute_difference_in_changes_between_members_as_percent_of_their_mean_size": 47.4}, "RPBE against PBEsol": {"on_each_member's_sign": {"agree": 5, "disagree": 0}, "on_each_pair's_order": {"agree": 6, "disagree": 3, "too_close_to_tell": 1}, "mean_difference": -0.014, "mean_absolute_difference_as_percent_of_the_mean_size": 35.7, "mean_absolute_difference_in_changes_between_members_as_percent_of_their_mean_size": 85.3}}}, {"quantity": "heaped less flat, for the whole cluster (positive if flat is lower), in eV", "methods_and_checks": ["Slab DFT in our DFT code, on the lowest flat and heaped clusters that a search with learned potentials and DFT found. Each semilocal method relaxed those, and any hybrid's or VASP's values are single points. A positive binding is a gain. One that breaks or much stretches a bond of the slab counts as reacted, and is used only where no other was found, or where most clusters react. A cluster is heaped if an atom sits on top of others, or stands over 1.2 Å above one and clearly further from the slab, so an upright one counts. Any other is called flat, and can be tilted, puckered or even three-dimensional. Either may be a saddle. This method missed our own marks against measurements. In r²SCAN+rVV10, dimers' binding on metals had a median error of 47% (0.09 eV; always guessing the measured median gives 34%), too strong in 6 of 14, with the right sign in 10 of 11 changes over 0.1 eV. Lone atoms' binding, nearly all on metals, had a median error of 26% (0.53 eV; always guessing the measured median gives 15%), too strong in 21 of 26, with the right sign in 48 of 62 changes over 0.1 eV. Whether the flat cluster of six is the lower gave the observed wetting in 50 of 59 pairs, and wrongly said 'wets' in 9 and 'does not wet' in 0, while guessing that metals alone are wetted gets 50. No nitride, silica or passivated face was among these. The search can miss a form's lowest cluster, and the slab, its mesh or a sheet's cell can be too small. A search of twice the effort from another seed, on 25 random pairs whose surface mostly stays intact, ended over 0.1 eV lower for 8 of 129 structures and as much higher for 1 (by at most 1.2 eV, or 11% of that one's binding against free atoms). It found 6 forms that the first hadn't, and missed 3. With a denser mesh (and a metal one layer thicker) or a wider sheet, the binding per atom of 12 clusters of four against free atoms moved by at most 0.09 eV (2%). Heaped less flat moved by at most 0.11 eV (10% of its mean size), but for one case whose new search missed the lowest heap, by 2.0 eV."], "members": [{"member": "4 atoms", "note": "Its own record lists doubts.", "PBEsol": 1.35, "RPBE": 0.93}, {"member": "5 atoms", "note": "A reacted structure lies 0.4 eV lower in PBEsol. Its own record lists doubts.", "PBEsol": 0.47, "r²SCAN+rVV10": 0.68, "RPBE": 0.45}, {"member": "6 atoms", "note": "A reacted structure lies 0.5 eV lower in PBEsol. Its own record lists doubts.", "PBEsol": 0.49, "r²SCAN+rVV10": 0.73, "RPBE": 0.3}], "agreement": {"margin": 0.05, "all methods": {"on_each_member's_sign": {"agree": 3, "disagree": 0}, "on_each_pair's_order": {"agree": 2, "disagree": 0, "too_close_to_tell": 1}}, "RPBE against PBEsol": {"on_each_member's_sign": {"agree": 3, "disagree": 0}, "on_each_pair's_order": {"agree": 2, "disagree": 0, "too_close_to_tell": 1}, "mean_difference": -0.21, "mean_absolute_difference_as_percent_of_the_mean_size": 27.3, "mean_absolute_difference_in_changes_between_members_as_percent_of_their_mean_size": 45.5}, "r²SCAN+rVV10 against PBEsol": {"on_each_member's_sign": {"agree": 2, "disagree": 0}, "on_each_pair's_order": {"agree": 0, "disagree": 0, "too_close_to_tell": 1}, "mean_difference": 0.225, "mean_absolute_difference_as_percent_of_the_mean_size": 46.9, "mean_absolute_difference_in_changes_between_members_as_percent_of_their_mean_size": null}}}]}